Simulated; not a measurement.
{"formula": "Cm4O3Br4", "space_group": "Pmm2", "property": "Bader charges", "method": {"name": "r²SCAN+rVV10, with Bader's analysis of the density", "program": "our DFT code", "known_error": "In our tests on over 100 crystals, our DFT code's and VASP's mean charges of an element differed by 0.01 e in the median, and by about 0.3 e at most, in perchlorates, where our DFT code's match a calculation with all the electrons."}, "notes": ["Sites are numbered by element in the order of the structure's list, and are given only where an element's atoms differ by 0.05 e or more.", "A Bader charge is not an oxidation state: in a salt it's usually smaller, and in an alloy it also counts how the atoms share the space.", "Our own script averages the atoms' charges, and gives any maximum of the density on a bond between two like atoms of a non-metal or metalloid to those atoms.", "The values leave out spin–orbit coupling.", "The remaining notes are on the crystal's structure and ground state.", "Nearly all the compounds of Cm from which the hull is built are copies of like elements' compounds, so a missing competing phase is likelier than usual.", "r²SCAN+rVV10 can choose the wrong magnetic order, or give one to a crystal that really has none."], "caution": "The crystal's structure or ground state is in some doubt; see the notes after the results.", "values": {"mean_charges_e": {"Cm": 1.75, "O": -1.33, "Br": -0.73}, "charges_of_unlike_sites_e": {"Cm1": 2.04, "Cm2": 1.51, "Cm3": 1.74}, "mean_basin_volumes_Å3": {"Cm": 20.4, "O": 11.9, "Br": 31.6}, "electrons_outside_the_atoms_per_formula_unit": 0.11}, "structure": {"cell": {"a": 3.888, "b": 7.791, "c": 8.07}, "sites": [["Cm", "1a", 0, 0, 0], ["Cm", "1b", 0, 0.5, 0.0092], ["Cm", "2h", 0.5, 0.2523, 0.6988], ["O", "1c", 0.5, 0, 0.8502], ["O", "2g", 0, 0.2591, 0.8517], ["Br", "1a", 0, 0, 0.508], ["Br", "1b", 0, 0.5, 0.507], ["Br", "2h", 0.5, 0.2468, 0.1967]], "relaxed_in": "r²SCAN+rVV10", "starting_structure": "a guess, made by putting other elements into another crystal's structure, with its cell estimated from like compounds, by learned potentials and a fit to DFT's volumes"}, "ground_state": {"method": "r²SCAN+rVV10", "program": "our DFT code", "energy_above_hull_meV_per_atom": 13, "magnetic_order": "ferrimagnetic"}, "notes_on_the_results": {"notes": ["The density has maxima away from the nuclei, whose 0.11 electrons per formula unit belong to no atom.", "The remaining notes are on the crystal's structure and ground state.", "Its opposed Cm moments are equal, as in an antiferromagnet, and it counts as ferrimagnetic only because no symmetry relates their sites.", "At its size, the gap in r²SCAN+rVV10 is typically 20 to 40% too narrow, by our tests, and can be under half the real one."]}, "run_times": {"this_property": ["Our DFT code, r²SCAN+rVV10 single point with Bader charges (11 atoms, 192 k-points, spin-polarised): 26 s on 16 vCPUs (AMD EPYC)."]}}